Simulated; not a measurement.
{"title": "Diffusion of F through Ru₂Al₃, as an interstitial", "series": ["F in intermetallic compounds, between the sites", "Light impurities in Ru₂Al₃, between the sites"], "method": "Plane-wave PAW DFT in VASP 6.6.1, in a neutral periodic cell of the ideal crystal, of fixed size, with no spin–orbit coupling. The supercells have no spin, though PBEsol tested the guest's main structures for a moment. The learned potentials PET-MAD-S 1.6 and PET-OMat-S 1.0 proposed structures and shaped the optimiser's steps, and give none of the values. r²SCAN relaxed them with quicker settings: a coarse 2×2×2 k-mesh, a smearing of 0.2 eV, a cutoff of 400 eV, and softer PAW datasets, some with fewer semicore shells. Those also gave the guest's force constants, by central differences with the host held still. Its final energies are single points at 500 eV, with the recommended or harder datasets, on a 5×5×5 mesh in the coarse mesh's density (Harris's energy), extrapolated from a smearing of 0.1 eV to none. For those each structure was given any symmetry that it had within 0.1 Å, and stretched to those datasets' lattice, which was relaxed at 800 eV. r²SCAN+rVV10, PBEsol and RPBE gave single points at those structures on the coarse mesh, stretched to each one's own lattice (for r²SCAN+rVV10 only to first order, by the pressure), and take r²SCAN's correction for the mesh and its force constants. Each relaxed its own gases and elements.", "search": "Between them the potentials found 10 forms and tried 80 paths. r²SCAN's runs on those that could matter numbered 18 for single points, 2 for relaxations and 3 for searches for saddles. Each new saddle that converged was followed down to its ends. Twenty random cases were searched again, harder and from another seed but with the same potentials. They gave no path that was over 0.02 eV (1%) lower. The guest may push out a host atom that stays near, but the crystal has no other defect. In a real film, grain boundaries are often much faster than the lattice.", "definitions": "A migration barrier is the highest saddle of the lowest path found on which the guest can travel without end in those directions, over its lowest form. Directions are on the conventional cell's three axes. The diffusivity is a lone interstitial's, from harmonic transition-state theory for each hop found, summed over the crystal's network of them. It counts only the guest's own vibrations, and leaves out the host's, tunnelling, recrossing, expansion, melting and changes of phase. The theory fails where a barrier is under a few kT, and an error of 0.1 eV is 0.75 decades at 400 °C. The activation energy and D₀ are those of the tangent to ln D against 1/kT. The permeability is the interstitials' steady flux times a film's thickness, with 1 bar of each named gas on one side and no guest on the other. It assumes a dilute solution, surfaces in equilibrium with the gases, and that no compound of the guest forms, so under a reactive gas it's only a coefficient, to be scaled down to the guest's real activity. A relaxation volume is the defect's swelling of the crystal at a fixed shape: the rise in the cell's pressure times its volume, over the bulk modulus for an even scaling of the perfect crystal. A free crystal's can differ much where the crystal is anisotropic or its atoms shift under pressure, and a small one even in sign. The strain energy is roughly what the even swelling would release, and hasn't been taken off.", "known_errors": "We found no sound measurement for this sort of guest and host, so these values are unchecked. In tests, a still finer mesh moved barriers by up to 0.04 eV (3%) in eight cases, harder datasets at 600 eV by up to 0.01 eV (1%) in six, and a self-consistent density by as much in five. The fine mesh's own correction can be 0.2 eV (about 10%), so the path that the coarse one chose may not be quite the lowest. The cell's size wasn't tested. Relaxation volumes come from the coarse mesh, and were up to 12% off for five interstitials, and probably about 20% for copper's vacancy, though one doubtful test gave 50%. A hop that seemed to lie well under the highest had only one single point, which can miss its top.", "host": {"name": "Ru₂Al₃", "structure": "Os₂Al₃ type", "space_group": "I4/mmm (139)", "r²SCAN lattice constants, Å": [3.077, 3.077, 14.277], "r²SCAN bulk modulus, under a uniform stretch with no relaxation, GPa": 199, "supercell": "125 sites, about 13 Å or more from their images", "formation energy, eV per atom": {"r²SCAN": -0.78, "r²SCAN+rVV10": -0.76, "PBEsol": -0.67, "RPBE": -0.68}, "r²SCAN mean Bader charges, e": {"Ru": -2.85, "Al": 1.9}}, "traps": "In r²SCAN, the Al vacancy binds this guest by 1.74 eV. In r²SCAN, the Ru vacancy binds this guest by 3.15 eV. With vacancies in equilibrium, r²SCAN has at most about 10^-3 of the guests as interstitials at 400 °C. So a measured diffusivity would be that much lower, unless the guest moves faster with vacancies, which wasn't calculated. Such traps lower the effective diffusivity, but not the steady permeation by interstitials.", "values": {"migration barrier within the (0 0 1) plane, eV": {"static": {"r²SCAN": 0.59, "r²SCAN+rVV10": 0.6, "PBEsol": 0.57, "RPBE": 0.53}, "with zero-point energies": {"r²SCAN": 0.59, "r²SCAN+rVV10": 0.6, "PBEsol": 0.57, "RPBE": 0.53}}, "migration barrier in all three dimensions, eV": {"static": {"r²SCAN": 2.26, "r²SCAN+rVV10": 2.27, "PBEsol": 2.12, "RPBE": 2.06}, "with zero-point energies": {"r²SCAN": 2.27, "r²SCAN+rVV10": 2.28, "PBEsol": 2.13, "RPBE": 2.07}}, "agreement": "r²SCAN, r²SCAN+rVV10, PBEsol and RPBE put the lowest static barrier from 0.53 to 0.60 eV, a spread of 12% of r²SCAN's value.", "diffusivity in the fastest direction": {"direction, in r²SCAN at 400 °C": "within the (0 0 1) plane", "log₁₀ D, with D in m²/s": {"100 °C": {"r²SCAN": -15.4, "r²SCAN+rVV10": -15.5, "PBEsol": -15.1, "RPBE": -14.6}, "400 °C": {"r²SCAN": -11.8, "r²SCAN+rVV10": -11.9, "PBEsol": -11.7, "RPBE": -11.4}, "800 °C": {"r²SCAN": -10.2, "r²SCAN+rVV10": -10.2, "PBEsol": -10.1, "RPBE": -9.9}}, "activation energy at 400 °C, eV": {"r²SCAN": 0.59, "r²SCAN+rVV10": 0.6, "PBEsol": 0.57, "RPBE": 0.53}, "log₁₀ D₀ at 400 °C, with D₀ in m²/s": {"r²SCAN": -7.4, "r²SCAN+rVV10": -7.4, "PBEsol": -7.4, "RPBE": -7.4}}, "diffusivity in the slowest direction": {"direction, in r²SCAN at 400 °C": "along [0 0 1]", "log₁₀ D, with D in m²/s": {"100 °C": {"r²SCAN": -37.3, "r²SCAN+rVV10": -37.5, "PBEsol": -35.5, "RPBE": -34.7}, "400 °C": {"r²SCAN": -23.7, "r²SCAN+rVV10": -23.8, "PBEsol": -22.7, "RPBE": -22.3}, "800 °C": {"r²SCAN": -17.4, "r²SCAN+rVV10": -17.5, "PBEsol": -16.8, "RPBE": -16.5}}, "activation energy at 400 °C, eV": {"r²SCAN": 2.26, "r²SCAN+rVV10": 2.27, "PBEsol": 2.13, "RPBE": 2.07}, "log₁₀ D₀ at 400 °C, with D₀ in m²/s": {"r²SCAN": -6.8, "r²SCAN+rVV10": -6.8, "PBEsol": -6.8, "RPBE": -6.8}}, "log₁₀ of the permeability in the fastest direction, in atoms m⁻¹ s⁻¹": {"under F₂": {"100 °C": {"r²SCAN": 13.5, "r²SCAN+rVV10": 14.1, "PBEsol": 12.3, "RPBE": 8.8}, "400 °C": {"r²SCAN": 15.5, "r²SCAN+rVV10": 15.8, "PBEsol": 14.8, "RPBE": 12.8}, "800 °C": {"r²SCAN": 16.4, "r²SCAN+rVV10": 16.7, "PBEsol": 16.0, "RPBE": 14.8}}, "under HF and H₂": {"100 °C": {"r²SCAN": -23.9, "r²SCAN+rVV10": -23.2, "PBEsol": -24.8, "RPBE": -26.9}, "400 °C": {"r²SCAN": -5.4, "r²SCAN+rVV10": -5.1, "PBEsol": -5.9, "RPBE": -7.1}, "800 °C": {"r²SCAN": 3.2, "r²SCAN+rVV10": 3.5, "PBEsol": 2.9, "RPBE": 2.2}}}}, "the lowest form, in r²SCAN": {"form": "The guest lies 1.28 Å from the nearest site, which is one of Al.", "guest's nearest atoms' distances, Å": {"Al": [1.72, 2.09, 2.09], "Ru": [2.22]}, "guest's Bader charge, e": -1.05, "guest's Bader volume, Å³": 9.4, "quanta of the guest's vibrations, meV": [15, 20, 72], "relaxation volume, Å³": 12.6, "strain energy of the fixed cell, eV": 0.06, "atoms around the guest (x y z from it, Å)": "Al 0.00 0.26 -1.70; Al -1.57 -1.33 0.36; Al 1.57 -1.33 0.36; Ru 0.00 0.30 2.20; Al -1.59 1.84 0.37; Al 1.59 1.84 0.37; Al 0.00 -2.81 -1.29; Ru 0.00 -2.80 1.62; Al -3.04 0.24 -1.27; Al 3.04 0.24 -1.27; Ru -1.57 -1.32 -2.60; Ru 1.57 -1.32 -2.60; Ru -3.03 0.25 1.60; Ru 3.03 0.25 1.60"}, "the highest saddle for travel within the (0 0 1) plane, in r²SCAN": {"on a hop in which": "the guest moves 1.99 Å", "form": "The guest lies 1.35 Å from the nearest site, which is one of Al.", "guest's nearest atoms' distances, Å": {"Al": [1.72, 1.72]}, "guest's Bader charge, e": -1.02, "guest's Bader volume, Å³": 9.1, "quanta of the guest's vibrations across the path, meV": [19, 85], "relaxation volume, Å³": 13.5, "strain energy of the fixed cell, eV": 0.07, "atoms around the guest (x y z from it, Å)": "Al 0.90 -0.90 1.15; Al -0.90 0.90 -1.15; Ru 0.77 -0.77 -2.26; Ru -0.77 0.77 2.26; Al -2.34 -0.81 0.85; Al 2.34 0.81 -0.85; Al 0.81 2.34 0.85; Al -0.81 -2.34 -0.85; Ru -0.79 -2.32 2.12; Ru 0.79 2.32 -2.12; Ru -2.32 -0.79 -2.12; Ru 2.32 0.79 2.12; Al -2.30 2.30 0.86; Al 2.30 -2.30 -0.86"}, "the highest saddle for travel in all three dimensions, in r²SCAN": {"on a hop in which": "the guest moves 2.9 Å", "form": "The guest lies 1.42 Å from the nearest site, which is one of Al.", "guest's nearest atoms' distances, Å": {"Al": [1.78, 2.24], "Ru": [2.03, 2.03]}, "guest's Bader charge, e": -0.95, "guest's Bader volume, Å³": 8.4, "quanta of the guest's vibrations across the path, meV": [56, 75], "relaxation volume, Å³": 15.0, "strain energy of the fixed cell, eV": 0.08, "atoms around the guest (x y z from it, Å)": "Al -1.39 0.00 -1.10; Ru 0.54 -1.93 0.33; Ru 0.54 1.93 0.33; Al -1.18 0.00 1.90; Al 2.13 0.00 -0.97; Al 2.08 0.00 1.86; Al 0.49 1.63 -2.48; Al 0.49 -1.63 -2.48; Ru -2.61 -1.59 0.34; Ru -2.61 1.59 0.34; Al -1.13 -3.16 -0.97; Al -1.13 3.16 -0.97"}, "path": {"about": "These hops can be repeated without end, with any steps between forms that differ by under 0.35 Å, which are taken to have no barrier and aren't listed. Energies here are r²SCAN's with the quicker settings, which can be 0.1 eV or more off, over form A, which is the lowest. A form with no energy wasn't fully relaxed in DFT, and its shape may be a learned potential's.", "forms": {"A": {"energy, eV": 0.0, "form": "The guest lies 1.28 Å from the nearest site, which is one of Al.", "guest's nearest atoms' distances, Å": {"Al": [1.72, 2.09, 2.09], "Ru": [2.22]}}, "B": {"energy, eV": 0.0, "form": "The guest lies 1.27 Å from the nearest site, which is one of Al.", "guest's nearest atoms' distances, Å": {"Al": [1.71, 2.05], "Ru": [2.22]}}}, "hops": [{"from": "B", "to": "B", "in which": "the guest moves 1.99 Å", "top, eV": 0.74}]}, "notes_on_the_results": {"doubts": ["With the quicker settings, which chose the path, r²SCAN's barrier was 0.74 eV."]}, "run_times": ["a perfect crystal, relaxed in r²SCAN in VASP, 4 runs (1 to 5 atoms): 50 to 1,360 s each on 32 vCPUs (AMD EPYC).", "a perfect crystal, relaxed in PBEsol in VASP, 3 runs (1 to 5 atoms): 27 to 375 s each on 32 vCPUs (AMD EPYC).", "a perfect crystal, relaxed in RPBE in VASP, 3 runs (1 to 5 atoms): 27 to 685 s each on 32 vCPUs (AMD EPYC).", "a perfect crystal, relaxed in r²SCAN+rVV10 in VASP, 3 runs (1 to 5 atoms): 52 to 811 s each on 32 vCPUs (AMD EPYC, Intel Xeon).", "a reference gas, relaxed in r²SCAN in VASP, with its vibrations, 3 runs (2 atoms): 197 to 355 s each on 16 vCPUs (AMD EPYC, Intel Xeon).", "a reference gas, relaxed in PBEsol in VASP, with its vibrations, 3 runs (2 atoms): 142 to 195 s each on 16 vCPUs (AMD EPYC, Intel Xeon).", "a reference gas, relaxed in RPBE in VASP, with its vibrations, 3 runs (2 atoms): 90 to 153 s each on 16 vCPUs (AMD EPYC).", "a reference gas, relaxed in r²SCAN+rVV10 in VASP, with its vibrations, 3 runs (2 atoms): 550 to 829 s each on 16 vCPUs (AMD EPYC).", "single points in r²SCAN and r²SCAN+rVV10 in VASP, with Bader charges by critic2, and r²SCAN's levels on the fine mesh, 4 runs (125 to 126 atoms): 3,162 to 8,728 s each on 32 vCPUs (AMD EPYC).", "a PBEsol single point in VASP, on the coarse mesh, 4 runs (125 to 126 atoms): 636 to 1,014 s each on 16 vCPUs (AMD EPYC).", "a RPBE single point in VASP, on the coarse mesh, 4 runs (125 to 126 atoms): 765 to 1,156 s each on 16 vCPUs (AMD EPYC, Intel Xeon).", "a search for forms and paths with the learned potential PET-MAD-S 1.6, which only proposes structures (126 atoms): 758 s on 8 vCPUs (Intel Xeon).", "a search for forms and paths with the learned potential PET-OMat-S 1.0, which only proposes structures (126 atoms): 464 s on 8 vCPUs (Intel Xeon).", "the choice of the next runs, with any further paths from the learned potential PET-MAD-S 1.6, 5 runs: 3 to 388 s each on 4 vCPUs (AMD EPYC, Intel Xeon).", "a r²SCAN single point in VASP, to screen a proposed structure, 18 runs (126 atoms): 541 to 1,242 s each on 16 vCPUs (AMD EPYC, Intel Xeon).", "a r²SCAN relaxation in VASP, with the guest's force constants, 2 runs (126 atoms): 4,394 to 5,371 s each on 32 vCPUs (AMD EPYC).", "a r²SCAN search for a saddle in VASP, with the guest's force constants and a descent to its ends, 3 runs (126 atoms): 882 to 7,537 s each on 32 vCPUs (AMD EPYC).", "PBEsol single points in VASP, with and without spin, 2 runs (126 atoms): 1,436 to 1,470 s each on 16 vCPUs (AMD EPYC)."]}